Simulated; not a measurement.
{"formula": "YMgPt2Ge2", "space_group": "P-3m1", "property": "plasma frequency and Fermi velocity", "method": {"name": "r²SCAN", "program": "The DFT code and BoltzTraP2 26.3.1", "known_error": "In our tests on 28 metals, its plasma frequencies missed the measured ones by 13% in the median and were mostly too high, most of all in the magnets Fe and FeSn, at 1.7 and 2.6 times the measured."}, "notes": ["BoltzTraP2 interpolated the bands from 238 irreducible k-points. The sums over the Fermi surface are at 300 K, without spin–orbit coupling. The plasma frequency is Drude's, unscreened. All electrons are taken to have one mean free path λ, which isn't calculated. Correlations that make electrons heavier are left out."], "values": {"plasma_frequency_eV": 5.47, "rms_fermi_velocity_1e5_m_per_s": 7.43, "resistivity_times_mean_free_path_1e-16_ohm_m2": 12.7, "lowest_plasma_frequency_eV": 4.11, "highest_plasma_frequency_eV": 6.04, "resistivity_times_mean_free_path_along_best_axis_1e-16_ohm_m2": 10.8, "resistivity_times_mean_free_path_along_worst_axis_1e-16_ohm_m2": 19.3}, "structure": {"cell": {"a": 4.316, "c": 6.779}, "sites": [["Y", "1a", 0, 0, 0], ["Mg", "1b", 0, 0, 0.5], ["Pt", "2d", "1/3", "2/3", 0.2926], ["Ge", "2d", "1/3", "2/3", 0.7165]], "relaxed_in": "r²SCAN", "starting_structure": "a guess, made by putting other elements into a known structure and scaling its cell"}, "ground_state": {"method": "r²SCAN", "program": "dft", "energy_above_hull_meV_per_atom": 18, "magnetic_order": "none"}, "notes_on_the_results": {"notes": ["The plasma frequency is 6.04 eV in the ab plane and 4.11 along c, with a root mean square of 5.47. On their own k-mesh, these sums have 0.38 states per eV and atom at the Fermi level.", "The resistivity times λ is 10.8 × 10⁻¹⁶ Ω m² in the ab plane and 19.3 along c, with a harmonic mean of 12.7."]}, "run_times": {"this_property": ["r²SCAN single point with band energies, 2 runs (6 atoms, 450 k-points): 12 s (bands at 94 k-points) and 18 s (bands at 238 k-points) on 4 vCPUs (AMD EPYC).", "r²SCAN single point with band energies (6 atoms, 450 k-points, bands at 320 k-points): 9 s on 16 vCPUs (AMD EPYC).", "BoltzTraP2, band interpolation and Boltzmann transport, 2 runs (6 atoms, 5 bands): 16 s (238 irreducible k-points) and 18 s (94 irreducible k-points) on 4 vCPUs (AMD EPYC).", "Together these used 6.7 vCPU-minutes."]}}